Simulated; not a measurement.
{"formula": "Rb3Lu(BO3)2", "space_group": "P-3m1", "property": "effective masses", "method": {"name": "r²SCAN without spin–orbit coupling or phonons, as the bare bands' conductivity masses, averaged over each edge's carriers at 300 K", "program": "The DFT code and BoltzTraP2 26.3.1", "known_error": "In our tests against HSE06 with spin–orbit coupling, r²SCAN's mean masses were 8% off for the electrons of 12 semiconductors and 13% off for the holes of nine, which were mostly too light."}, "notes": ["A carrier's mass is the harmonic mean over directions.", "The distance to the next band is the least at one k-point, among the states within 0.1 eV of the edge.", "r²SCAN puts lutetium's filled 4f level too high, so it may form the valence top here or mix into it, where a real crystal's doesn't.", "Values are capped at 50 mₑ. A heavier mass is only rough, and the interpolation's noise can make it far too light.", "The remaining notes are on the crystal's structure and ground state.", "The gap in r²SCAN is typically 20 to 30% too narrow, by our tests."], "values": {"electron_mass_mₑ": 0.55, "electron_masses_by_direction_mₑ": {"in the ab plane": 0.66, "along c": 0.42}, "electron_density_of_states_mass_mₑ": 0.56, "effective_density_of_conduction_states_at_300_K_per_cm3": 1e+19, "conduction_bottom_at": "Γ", "distance_to_the_next_conduction_band_eV": 2.27, "hole_mass_mₑ": 2.5, "hole_masses_by_direction_mₑ": {"in the ab plane": 1.6, "along c": "over 50"}, "hole_density_of_states_mass_mₑ": 4.2, "effective_density_of_valence_states_at_300_K_per_cm3": 2.1e+20, "valence_top_at": "Γ", "distance_to_the_next_valence_band_eV": 0.18}, "structure": {"cell": {"a": 5.555, "c": 7.04}, "sites": [["Rb", "1a", 0, 0, 0], ["Rb", "2d", "1/3", "2/3", 0.2419], ["Lu", "1b", 0, 0, 0.5], ["B", "2d", "1/3", "2/3", 0.6841], ["O", "6i", 0.1891, 0.8109, 0.6852]], "relaxed_in": "r²SCAN", "starting_structure": "a guess, made by putting other elements into another crystal's structure, and relaxing or resizing it with learned potentials"}, "ground_state": {"method": "r²SCAN", "program": "dft", "energy_above_hull_meV_per_atom": 0, "magnetic_order": "none"}, "notes_on_the_results": {"notes": ["Holes, whose edge lies at Γ: 1.64 mₑ in the ab plane and 460 along c, with a harmonic mean of 2.45. Their density-of-states mass, with all bands and valleys, is 4.17 mₑ. At the edge's own wavevector, the next band lies 0.19 eV lower. Among the states within 0.1 eV of the edge, that vertical distance falls to about 0.18 eV."]}, "run_times": {"this_property": ["r²SCAN single point with band energies, 2 runs (12 atoms, 4×4×4 k-mesh): 8 s (bands at 11 k-points) and 9 s (bands at 38 k-points) on 4 vCPUs (AMD EPYC).", "r²SCAN single point with band energies, 4 runs (12 atoms, 4×4×4 k-mesh): from 7 s (bands at 113 k-points) to 10 s (bands at 320 k-points) on 16 vCPUs (AMD EPYC), summing to 33 s.", "BoltzTraP2, band interpolation and Boltzmann transport (12 atoms, 3 bands, 258 irreducible k-points): 15 s on 4 vCPUs (AMD EPYC).", "Together these used 11 vCPU-minutes."]}}